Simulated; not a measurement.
{"material": "P6₃/mmc La(0001) on R3c LiTaO₃(11-20)", "family": "metals on semiconductors and insulators", "design": {"substrate": "LiTaO3", "film": "La", "fit": 1}, "method": "One abrupt interface between two stoichiometric slabs in vacuum, at 0 K, with the film strained to the substrate. Indices are on the axes of each space group's standard setting. Each crystal was relaxed beforehand in r²SCAN+rVV10 in VASP. The learned potential PET-MAD ranked its faces and endings, and with D3 chose the arrangement, and but for magnetic metals and some other magnets set the film's thinning and inner displacements and each slab's far face, which DFT holds as they are. r²SCAN+rVV10 in our DFT code (PAW, 480 eV, dipole correction) relaxed up to 6 Å on each side of the interface, and the same atoms of each slab alone, for up to three pairs of endings. The values are those of the pair with the highest work of separation less the cost of its two cuts, which is the potential's less what the bare slabs gain in DFT. Band edges are those of the unstrained bulk crystals in HSE06, plus any spin–orbit shift from r²SCAN in VASP, lined up by the atoms' potentials in each slab's middle, and followed to the interface along any field there.", "check_against_measurements": {"summary": "The barriers were compared with published measurements on 249 pairs, whatever face was measured and with a pair's two barriers related by its measured gap, and were 0.45 eV off for electrons and 0.53 for holes (root mean square), with the largest misses on wide gaps. Their differences between two substrates under one metal beat predicting none, though for electrons only narrowly without the gaps of over 5 eV, but those between two metals on one substrate didn't: they were 0.44 eV off against 0.38, though 70% of those measured at 0.2 eV or more had the right sign. The works were compared with those of 62 pairs, mostly from liquid drops on ceramics or glass and then raised by 28% (the median by which the solid metals' calculated surface energies exceed their liquids' measured surface tensions), and were 0.76 J/m² too high on average, most of all on nitrides, SiC and diamond, and their differences were worse than predicting none (1.04 against 0.54 J/m²). The dipole is unchecked. Where two metals' barriers were calculated to differ by 0.65 eV or more, the measured difference was typically a third of that, so a ranking of metals is the calculation's, and may not hold in real contacts. The 25 electron barriers that were calculated at 0.6 eV or less, with 1.5 eV or more for holes, were 0.5 eV too low on average. About a fifth of the library was added after this comparison: most of its magnets, ordered alloys and semimetals, every crystal of over 24 atoms, and those with Pr, Nd or a noble gas. Eleven electron barriers with those metals, seven of them Cr's, were then 0.77 eV off, or 0.43 without Cr on BN, which was 2.2 eV too low. Three more were stopped unfinished.", "properties": {"electron barrier": {"bar": "missed, with an error in a change of substrate of 0.63 eV, against a bar of 0.40 and 1.31 for predicting no change", "least_change_taken_as_resolved": "0.65 eV"}, "hole barrier": {"bar": "missed, with an error in a change of substrate of 0.80 eV, against a bar of 0.40 and 1.71 for predicting no change", "least_change_taken_as_resolved": "0.8 eV"}}, "failed": {"a barrier's change between two metals on one substrate": "an error of 0.44 eV, against a bar of 0.40 and 0.38 for predicting no change", "work of separation": "an error in a change of 1.04 J/m², against a bar of 0.45 and 0.54 for predicting no change"}}, "known_limit": "Against measurements of liquid metals on crystals with a gap, this method's works of separation did worse than predicting no change. They are those of ideal, clean faces, and can be many times the measured ones, above all on diamond, SiC and nitrides. Our DFT code often warns that a k-mesh, which is shifted off Γ, lacks the crystal's symmetry. For 107 bulk crystals with that warning, the HSE06 gaps were within 0.1 eV of VASP's. Its effect on the slabs is untested.", "warnings": ["Nothing tests how far the two crystals would react in time, or whether this interface could be grown. Other faces, endings or oxygen contents can give very different values."], "caution": "Some of these results are doubtful; see the notes after them.", "substrate": {"formula": "LiTaO3", "space_group": "R3c", "lattice_lengths_A": [5.113, 5.113, 13.757], "face": "(11-20)", "cells_in_the_ending": 1, "outer_planes_before_relaxing": "O, O at 0.7 Å, O at 1.0 Å, Li₂Ta₂ at 1.6 Å (the cut goes through a plane of O₃, and leaves it partly filled, with O)", "on_the_relaxed_bare_face": "each element's outermost atom lies at a depth of 0.0 Å for O, 1.1 Å for Ta and 1.4 Å for Li", "hse06_gap_eV": 5.24, "r2scan_rvv10_gap_without_spin_orbit_coupling_eV": 4.32, "spin_orbit_coupling_included": true, "bare_ionisation_energy_eV": 9.06, "bare_electron_affinity_eV": 3.82}, "film": {"formula": "La", "space_group": "P6_3/mmc", "lattice_lengths_A": [3.75, 3.75, 11.956], "face": "(0001)", "cells_in_the_ending": 1, "outer_planes_before_relaxing": "La, La at 3.0 Å", "note": "The lattice lengths are the unstrained crystal's, and the bare levels the strained film's.", "bare_work_function_eV": 3.41}, "fit": "10 cells of La(0001) on 3 of LiTaO₃(11-20), with [11-20] along [2-201], in 121.8 Å² and 280 atoms; the film is strained by +1.4% and −1.3% in the plane and +0.1% along its normal", "values": {"electron_barrier_eV": 0.52, "hole_barrier_eV": 4.73, "work_of_separation_J_per_m2": 1.87, "shortest_distance_across_A": 2.33, "interface_dipole_eV": -0.92}, "standard_errors": {"work_of_separation_J_per_m2": 0.02, "interface_dipole_eV": 0.35, "shortest_distance_across_A": 0.04}, "definitions": {"electron_barrier_eV": "The substrate's conduction edge less the Fermi level.", "hole_barrier_eV": "The Fermi level less the substrate's valence edge.", "work_of_separation_J_per_m2": "The energy to part the interface into two relaxed slabs, with the film still strained.", "shortest_distance_across_A": "The shortest distance between an atom of the substrate and one of the film.", "interface_dipole_eV": "How far joining raises the film's levels against the substrate's, from where a common vacuum level puts them.", "standard_errors": "Rough allowances for tied endings, a field in a slab, charge in r²SCAN's bands or a semimetal's gap on the k-mesh. They aren't statistical, and leave out the method's own error."}, "search": ["the learned potential PET-MAD, with D3's dispersion, relaxed 32 placings of 2 pairs of endings, and has a work of separation of 1.93 J/m² for this one", "LiTaO₃ ends, before relaxing and in one cell of its face, in O, O at 0.7 Å, O at 1.0 Å, Li₂Ta₂ at 1.6 Å (the cut goes through a plane of O₃, and leaves it partly filled, with O)", "La ends, before relaxing and in one cell of its face, in La, La at 3.0 Å"], "other_endings": ["in the same DFT with LiTaO₃ ending in O₂, O at 0.3 Å, Li₂Ta₂ at 1.0 Å, O₂ at 1.8 Å, which ranks 0.05 J/m² behind: electron barrier 0.52 eV, hole barrier 4.73 eV, dipole −0.22 eV and work of separation 1.83 J/m², with a bare ionisation energy of 8.36 eV for LiTaO₃ and La–O nearest across (its joined cell's furthest atom, of O, moved 1.10 Å; less sure, for a rearranged bare slab and the start of a reaction or of mixing)", "another pair of endings ties with the first, in this ranking or in the potential's alone, so its values could have come first"], "bonding": "shortest distance across 2.33 Å (La–O, the film's atom first); contacts within 1.17 times their covalent radii and 0.7 Å of both atoms' shortest: La–O 18.9 per nm² at 2.33–2.97 Å, La–Ta 1.6 per nm² at 3.13–3.21 Å", "structure": {"cell_A": [[0.66, 7.446, 0.0], [-16.361, 0.0, 0.0], [0.0, 0.0, 44.8]], "symbols": "O O O Li Li Ta Ta O O O O O O Li Li Ta Ta O O O O O O Li Li Ta Ta O O O O O O Li Li Ta Ta O O O O O O Li Li Ta Ta O O O O O O Li Li Ta Ta O O O O O O Li Li Ta Ta O O O O O O Li Li Ta Ta O O O O O O Li Li Ta Ta O O O O O O Li Li Ta Ta O O O O O O Li Li Ta Ta O O O O O O Li Li Ta Ta O O O O O O Li Li Ta Ta O O O O O O Li Li Ta Ta O O O O O O Li Li Ta Ta O O O O O O Li Li Ta Ta O O O O O O Li Li Ta Ta O O O O O O Li Li Ta Ta O O O O O O Li Li Ta Ta O O O O O O Li Li Ta Ta O O O O O O Li Li Ta Ta O O O O O O Li Li Ta Ta O O O O O O Li Li Ta Ta O O O O O O Li Li Ta Ta O O O La La La La La La La La La La La La La La La La La La La La La La La La La La La La La La La La La La La La La La La La", "substrate_atoms": 240, "positions_from_the_learned_potential_A": [[-9.18, 5.27, 6.98], [-9.51, 1.2, 7.47], [-5.87, 3.45, 7.7], [-7.78, 3.71, 8.43], [-8.21, 0.15, 8.39], [-5.03, 5.21, 8.15], [-5.53, 1.62, 8.36], [-5.58, 7.13, 8.29], [-7.51, 1.91, 9.28], [-9.34, 4.67, 9.53], [-6.61, 4.86, 9.84], [-10.25, 1.93, 10.05], [-8.16, 7.15, 10.29], [-10.76, 0.05, 11.13], [-10.6, 3.82, 10.91], [-8.34, 1.63, 10.94], [-8.01, 5.35, 10.95], [-8.36, 3.41, 11.6], [-9.88, 5.7, 11.89], [-6.85, 1.0, 11.95], [-9.6, 1.03, 12.51], [-7.14, 5.7, 12.6], [-5.67, 3.43, 12.87], [-7.82, 3.74, 13.52], [-8.15, 0.02, 13.52], [-5.32, 5.35, 13.52], [-5.65, 1.63, 13.52], [-5.34, 7.15, 14.17], [-7.46, 1.98, 14.43], [-9.25, 4.75, 14.52], [-6.52, 4.75, 15.08], [-10.19, 1.98, 15.17], [-8.07, 7.15, 15.42], [-10.87, 0.02, 16.08], [-10.54, 3.74, 16.08], [-8.38, 1.63, 16.08], [-8.05, 5.35, 16.08], [-8.4, 3.43, 16.73], [-9.86, 5.71, 16.99], [-6.85, 1.03, 17.07], [-9.58, 1.03, 17.64], [-7.13, 5.71, 17.73], [-5.67, 3.43, 17.98], [-7.82, 3.74, 18.63], [-8.15, 0.02, 18.63], [-5.32, 5.35, 18.63], [-5.65, 1.63, 18.63], [-5.34, 7.15, 19.29], [-7.46, 1.98, 19.54], [-9.25, 4.75, 19.63], [-6.52, 4.75, 20.2], [-10.19, 1.98, 20.28], [-8.07, 7.15, 20.54], [-10.87, 0.02, 21.19], [-10.54, 3.74, 21.19], [-8.38, 1.63, 21.19], [-8.05, 5.35, 21.19], [-8.4, 3.43, 21.84], [-9.86, 5.72, 22.15], [-6.86, 1.05, 22.24], [-9.56, 1.0, 22.78], [-7.15, 5.66, 22.9], [-5.64, 3.45, 23.24], [-7.87, 3.72, 23.72], [-8.04, 0.04, 23.54], [-5.31, 5.37, 23.73], [-5.68, 1.6, 23.79], [-5.45, 7.17, 24.4], [-7.43, 2.05, 24.8], [-9.25, 4.94, 24.85], [-6.45, 4.86, 25.51], [-10.16, 1.81, 25.4], [-8.62, 7.11, 26.53], [-11.08, 0.29, 26.22], [-10.37, 3.6, 25.91], [-8.35, 1.49, 26.44], [-8.01, 5.24, 26.4], [-8.68, 3.46, 26.88], [-6.83, 0.61, 27.09], [-7.49, 5.38, 28.25], [-3.73, 5.27, 6.98], [-4.06, 1.2, 7.47], [-0.42, 3.45, 7.7], [-2.33, 3.71, 8.43], [-2.75, 0.15, 8.39], [0.42, 5.21, 8.15], [-0.08, 1.62, 8.36], [-0.13, 7.13, 8.29], [-2.05, 1.91, 9.28], [-3.89, 4.67, 9.53], [-1.15, 4.86, 9.84], [-4.8, 1.93, 10.05], [-2.71, 7.15, 10.29], [-5.3, 0.05, 11.13], [-5.15, 3.82, 10.91], [-2.89, 1.63, 10.94], [-2.56, 5.35, 10.95], [-2.91, 3.41, 11.6], [-4.42, 5.7, 11.89], [-1.4, 1.0, 11.95], [-4.14, 1.03, 12.51], [-1.68, 5.7, 12.6], [-0.22, 3.43, 12.87], [-2.36, 3.74, 13.52], [-2.69, 0.02, 13.52], [0.13, 5.35, 13.52], [-0.2, 1.63, 13.52], [0.12, 7.15, 14.17], [-2.01, 1.98, 14.43], [-3.79, 4.75, 14.52], [-1.07, 4.75, 15.08], [-4.74, 1.98, 15.17], [-2.61, 7.15, 15.42], [-5.42, 0.02, 16.08], [-5.09, 3.74, 16.08], [-2.92, 1.63, 16.08], [-2.59, 5.35, 16.08], [-2.94, 3.43, 16.73], [-4.41, 5.71, 16.99], [-1.4, 1.03, 17.07], [-4.12, 1.03, 17.64], [-1.68, 5.71, 17.73], [-0.22, 3.43, 17.98], [-2.36, 3.74, 18.63], [-2.69, 0.02, 18.63], [0.13, 5.35, 18.63], [-0.2, 1.63, 18.63], [0.12, 7.15, 19.29], [-2.01, 1.98, 19.54], [-3.79, 4.75, 19.63], [-1.07, 4.75, 20.2], [-4.74, 1.98, 20.28], [-2.61, 7.15, 20.54], [-5.42, 0.02, 21.19], [-5.09, 3.74, 21.19], [-2.92, 1.63, 21.19], [-2.59, 5.35, 21.19], [-2.94, 3.43, 21.84], [-4.4, 5.73, 22.14], [-1.41, 1.01, 22.25], [-4.13, 1.05, 22.8], [-1.69, 5.71, 22.88], [-0.21, 3.4, 23.16], [-2.37, 3.75, 23.76], [-2.64, 0.07, 23.67], [0.08, 5.36, 23.73], [-0.2, 1.58, 23.74], [0.07, 7.13, 24.47], [-2.02, 1.92, 24.76], [-3.83, 4.93, 24.9], [-1.08, 4.69, 25.3], [-4.73, 1.81, 25.47], [-2.59, 7.1, 26.3], [-4.69, 7.41, 26.16], [-5.01, 3.64, 26.03], [-2.93, 1.63, 26.41], [-2.5, 5.16, 26.48], [-3.34, 3.46, 27.03], [-1.44, 1.4, 27.61], [-1.2, 4.98, 27.93], [-14.63, 5.27, 6.98], [-14.96, 1.2, 7.47], [-11.33, 3.45, 7.7], [-13.24, 3.71, 8.43], [-13.66, 0.15, 8.39], [-10.48, 5.21, 8.15], [-10.98, 1.62, 8.36], [-11.03, 7.13, 8.29], [-12.96, 1.91, 9.28], [-14.79, 4.67, 9.53], [-12.06, 4.86, 9.84], [-15.7, 1.93, 10.05], [-13.62, 7.15, 10.29], [-16.21, 0.05, 11.13], [0.31, 3.82, 10.91], [-13.8, 1.63, 10.94], [-13.47, 5.35, 10.95], [-13.81, 3.41, 11.6], [-15.33, 5.7, 11.89], [-12.31, 1.0, 11.95], [-15.05, 1.03, 12.51], [-12.59, 5.7, 12.6], [-11.12, 3.43, 12.87], [-13.27, 3.74, 13.52], [-13.6, 0.02, 13.52], [-10.77, 5.35, 13.52], [-11.1, 1.63, 13.52], [-10.79, 7.15, 14.17], [-12.92, 1.98, 14.43], [-14.7, 4.75, 14.52], [-11.97, 4.75, 15.08], [-15.64, 1.98, 15.17], [-13.52, 7.15, 15.42], [-16.33, 0.02, 16.08], [-16.0, 3.74, 16.08], [-13.83, 1.63, 16.08], [-13.5, 5.35, 16.08], [-13.85, 3.43, 16.73], [-15.31, 5.71, 16.99], [-12.3, 1.03, 17.07], [-15.03, 1.03, 17.64], [-12.59, 5.71, 17.73], [-11.12, 3.43, 17.98], [-13.27, 3.74, 18.63], [-13.6, 0.02, 18.63], [-10.77, 5.35, 18.63], [-11.1, 1.63, 18.63], [-10.79, 7.15, 19.29], [-12.92, 1.98, 19.54], [-14.7, 4.75, 19.63], [-11.97, 4.75, 20.2], [-15.64, 1.98, 20.28], [-13.52, 7.15, 20.54], [-16.33, 0.02, 21.19], [-16.0, 3.74, 21.19], [-13.83, 1.63, 21.19], [-13.5, 5.35, 21.19], [-13.85, 3.43, 21.84], [-15.31, 5.71, 22.15], [-12.3, 1.03, 22.22], [-15.02, 1.01, 22.8], [-12.61, 5.66, 22.91], [-11.06, 3.44, 23.21], [-13.32, 3.7, 23.7], [-13.58, 0.03, 23.76], [-10.81, 5.38, 23.73], [-11.09, 1.59, 23.73], [-10.89, 7.16, 24.43], [-12.91, 2.01, 24.72], [-14.75, 4.74, 24.83], [-11.89, 4.69, 25.48], [-15.69, 1.86, 25.46], [-13.44, 7.14, 25.78], [-0.18, 0.28, 26.34], [-16.01, 3.64, 26.07], [-13.85, 1.64, 26.33], [-13.5, 5.32, 26.24], [-14.22, 3.41, 27.1], [-12.31, 1.23, 27.43], [-12.97, 5.41, 28.1], [-14.23, 4.4, 37.82], [-12.05, 4.15, 35.06], [-14.12, 2.07, 32.04], [-12.35, 3.26, 28.97], [-0.94, 6.63, 37.82], [-15.13, 6.38, 35.06], [-0.77, 3.98, 32.06], [-15.44, 5.08, 29.03], [-14.56, 0.67, 37.82], [-12.38, 0.42, 35.06], [-13.68, 5.67, 32.22], [-12.31, 7.28, 29.33], [-1.27, 2.91, 37.82], [-15.46, 2.66, 35.06], [-1.02, 0.22, 31.95], [-15.95, 1.45, 29.4], [-4.35, 5.14, 37.82], [-2.17, 4.89, 35.06], [-4.28, 2.25, 31.93], [-2.5, 3.4, 29.41], [-7.42, 7.37, 37.82], [-5.24, 7.12, 35.06], [-7.32, 4.19, 32.3], [-5.46, 5.33, 29.52], [-4.68, 1.42, 37.82], [-2.5, 1.17, 35.06], [-3.84, 6.01, 32.12], [-2.08, 7.07, 29.11], [-7.75, 3.65, 37.82], [-5.57, 3.4, 35.06], [-7.8, 0.43, 32.13], [-5.97, 1.4, 29.14], [-10.82, 5.88, 37.82], [-8.65, 5.63, 35.06], [-10.91, 2.2, 32.15], [-8.61, 3.44, 29.35], [-11.15, 2.16, 37.82], [-8.98, 1.91, 35.06], [-10.47, 5.84, 31.95], [-8.61, 7.33, 29.3]], "relaxed_positions_A": [[-9.18, 5.27, 6.98], [-9.51, 1.2, 7.47], [-5.87, 3.45, 7.7], [-7.78, 3.71, 8.43], [-8.21, 0.15, 8.39], [-5.03, 5.21, 8.15], [-5.53, 1.62, 8.36], [-5.58, 7.13, 8.29], [-7.51, 1.91, 9.28], [-9.34, 4.67, 9.53], [-6.61, 4.86, 9.84], [-10.25, 1.93, 10.05], [-8.16, 7.15, 10.29], [-10.76, 0.05, 11.13], [-10.6, 3.82, 10.91], [-8.34, 1.63, 10.94], [-8.01, 5.35, 10.95], [-8.36, 3.41, 11.6], [-9.88, 5.7, 11.89], [-6.85, 1.0, 11.95], [-9.6, 1.03, 12.51], [-7.14, 5.7, 12.6], [-5.67, 3.43, 12.87], [-7.82, 3.74, 13.52], [-8.15, 0.02, 13.52], [-5.32, 5.35, 13.52], [-5.65, 1.63, 13.52], [-5.34, 7.15, 14.17], [-7.46, 1.98, 14.43], [-9.25, 4.75, 14.52], [-6.52, 4.75, 15.08], [-10.19, 1.98, 15.17], [-8.07, 7.15, 15.42], [-10.87, 0.02, 16.08], [-10.54, 3.74, 16.08], [-8.38, 1.63, 16.08], [-8.05, 5.35, 16.08], [-8.4, 3.43, 16.73], [-9.86, 5.71, 16.99], [-6.85, 1.03, 17.07], [-9.58, 1.03, 17.64], [-7.13, 5.71, 17.73], [-5.67, 3.43, 17.98], [-7.82, 3.74, 18.63], [-8.15, 0.02, 18.63], [-5.32, 5.35, 18.63], [-5.65, 1.63, 18.63], [-5.34, 7.15, 19.29], [-7.46, 1.98, 19.54], [-9.25, 4.75, 19.63], [-6.52, 4.75, 20.2], [-10.19, 1.98, 20.28], [-8.07, 7.15, 20.54], [-10.87, 0.02, 21.19], [-10.54, 3.74, 21.19], [-8.38, 1.63, 21.19], [-8.05, 5.35, 21.19], [-8.4, 3.43, 21.84], [-9.83, 5.7, 22.15], [-6.84, 1.04, 22.18], [-9.57, 1.03, 22.74], [-7.12, 5.72, 22.83], [-5.59, 3.45, 23.13], [-7.86, 3.76, 23.77], [-8.18, 0.06, 23.75], [-5.32, 5.38, 23.74], [-5.67, 1.63, 23.72], [-5.37, 7.19, 24.41], [-7.46, 2.01, 24.63], [-9.26, 4.77, 24.88], [-6.5, 4.82, 25.27], [-10.04, 1.99, 25.38], [-8.23, 7.18, 25.95], [-10.76, 0.35, 26.2], [-10.47, 3.76, 26.09], [-8.18, 1.64, 26.41], [-8.0, 5.34, 26.37], [-7.5, 3.34, 27.11], [-6.9, 0.64, 27.4], [-7.57, 5.77, 28.19], [-3.73, 5.27, 6.98], [-4.06, 1.2, 7.47], [-0.42, 3.45, 7.7], [-2.33, 3.71, 8.43], [-2.75, 0.15, 8.39], [0.42, 5.21, 8.15], [-0.08, 1.62, 8.36], [-0.13, 7.13, 8.29], [-2.05, 1.91, 9.28], [-3.89, 4.67, 9.53], [-1.15, 4.86, 9.84], [-4.8, 1.93, 10.05], [-2.71, 7.15, 10.29], [-5.3, 0.05, 11.13], [-5.15, 3.82, 10.91], [-2.89, 1.63, 10.94], [-2.56, 5.35, 10.95], [-2.91, 3.41, 11.6], [-4.42, 5.7, 11.89], [-1.4, 1.0, 11.95], [-4.14, 1.03, 12.51], [-1.68, 5.7, 12.6], [-0.22, 3.43, 12.87], [-2.36, 3.74, 13.52], [-2.69, 0.02, 13.52], [0.13, 5.35, 13.52], [-0.2, 1.63, 13.52], [0.12, 7.15, 14.17], [-2.01, 1.98, 14.43], [-3.79, 4.75, 14.52], [-1.07, 4.75, 15.08], [-4.74, 1.98, 15.17], [-2.61, 7.15, 15.42], [-5.42, 0.02, 16.08], [-5.09, 3.74, 16.08], [-2.92, 1.63, 16.08], [-2.59, 5.35, 16.08], [-2.94, 3.43, 16.73], [-4.41, 5.71, 16.99], [-1.4, 1.03, 17.07], [-4.12, 1.03, 17.64], [-1.68, 5.71, 17.73], [-0.22, 3.43, 17.98], [-2.36, 3.74, 18.63], [-2.69, 0.02, 18.63], [0.13, 5.35, 18.63], [-0.2, 1.63, 18.63], [0.12, 7.15, 19.29], [-2.01, 1.98, 19.54], [-3.79, 4.75, 19.63], [-1.07, 4.75, 20.2], [-4.74, 1.98, 20.28], [-2.61, 7.15, 20.54], [-5.42, 0.02, 21.19], [-5.09, 3.74, 21.19], [-2.92, 1.63, 21.19], [-2.59, 5.35, 21.19], [-2.94, 3.43, 21.84], [-4.39, 5.73, 22.09], [-1.41, 1.0, 22.17], [-4.12, 1.03, 22.77], [-1.69, 5.68, 22.85], [-0.22, 3.39, 23.1], [-2.36, 3.75, 23.78], [-2.66, 0.05, 23.76], [0.08, 5.32, 23.79], [-0.21, 1.59, 23.73], [0.0, 7.12, 24.39], [-2.02, 1.9, 24.69], [-3.82, 4.89, 24.86], [-1.08, 4.66, 25.29], [-4.78, 1.89, 25.46], [-2.43, 7.16, 26.14], [-4.73, 7.56, 26.19], [-5.15, 3.7, 26.01], [-2.96, 1.76, 26.4], [-2.57, 5.22, 26.46], [-3.48, 3.51, 27.11], [-1.47, 1.57, 27.6], [-1.25, 4.96, 27.9], [-14.63, 5.27, 6.98], [-14.96, 1.2, 7.47], [-11.33, 3.45, 7.7], [-13.24, 3.71, 8.43], [-13.66, 0.15, 8.39], [-10.48, 5.21, 8.15], [-10.98, 1.62, 8.36], [-11.03, 7.13, 8.29], [-12.96, 1.91, 9.28], [-14.79, 4.67, 9.53], [-12.06, 4.86, 9.84], [-15.7, 1.93, 10.05], [-13.62, 7.15, 10.29], [-16.21, 0.05, 11.13], [0.31, 3.82, 10.91], [-13.8, 1.63, 10.94], [-13.47, 5.35, 10.95], [-13.81, 3.41, 11.6], [-15.33, 5.7, 11.89], [-12.31, 1.0, 11.95], [-15.05, 1.03, 12.51], [-12.59, 5.7, 12.6], [-11.12, 3.43, 12.87], [-13.27, 3.74, 13.52], [-13.6, 0.02, 13.52], [-10.77, 5.35, 13.52], [-11.1, 1.63, 13.52], [-10.79, 7.15, 14.17], [-12.92, 1.98, 14.43], [-14.7, 4.75, 14.52], [-11.97, 4.75, 15.08], [-15.64, 1.98, 15.17], [-13.52, 7.15, 15.42], [-16.33, 0.02, 16.08], [-16.0, 3.74, 16.08], [-13.83, 1.63, 16.08], [-13.5, 5.35, 16.08], [-13.85, 3.43, 16.73], [-15.31, 5.71, 16.99], [-12.3, 1.03, 17.07], [-15.03, 1.03, 17.64], [-12.59, 5.71, 17.73], [-11.12, 3.43, 17.98], [-13.27, 3.74, 18.63], [-13.6, 0.02, 18.63], [-10.77, 5.35, 18.63], [-11.1, 1.63, 18.63], [-10.79, 7.15, 19.29], [-12.92, 1.98, 19.54], [-14.7, 4.75, 19.63], [-11.97, 4.75, 20.2], [-15.64, 1.98, 20.28], [-13.52, 7.15, 20.54], [-16.33, 0.02, 21.19], [-16.0, 3.74, 21.19], [-13.83, 1.63, 21.19], [-13.5, 5.35, 21.19], [-13.85, 3.43, 21.84], [-15.28, 5.67, 22.16], [-12.3, 1.05, 22.2], [-15.05, 1.03, 22.7], [-12.53, 5.69, 22.82], [-11.09, 3.45, 23.16], [-13.37, 3.61, 23.81], [-13.51, 0.07, 23.46], [-10.78, 5.37, 23.79], [-11.07, 1.66, 23.8], [-10.72, 7.17, 24.43], [-12.85, 1.94, 24.74], [-14.77, 4.64, 24.9], [-11.94, 4.79, 25.43], [-15.69, 1.8, 25.4], [-13.64, 7.11, 25.02], [-0.4, 0.28, 26.23], [-15.98, 3.53, 26.11], [-13.85, 1.15, 26.26], [-13.54, 5.61, 26.14], [-14.47, 2.44, 27.6], [-12.17, 1.07, 27.29], [-13.16, 4.94, 28.0], [-14.39, 2.98, 37.97], [-12.21, 2.72, 35.2], [-13.24, 0.94, 32.11], [-12.28, 2.86, 28.77], [-1.1, 5.21, 37.97], [-15.29, 4.96, 35.2], [0.05, 3.31, 32.13], [-15.43, 5.11, 28.96], [-14.72, -0.75, 37.97], [-12.54, -1.0, 35.2], [-12.96, 4.67, 32.26], [-11.8, 6.66, 28.84], [-1.43, 1.49, 37.97], [-15.62, 1.24, 35.2], [-0.42, -0.49, 32.13], [-15.79, 1.32, 29.25], [-4.51, 3.72, 37.97], [-2.33, 3.47, 35.2], [-3.44, 1.61, 32.21], [-2.35, 3.43, 29.45], [-7.58, 5.95, 37.97], [-5.4, 5.7, 35.2], [-6.41, 3.99, 32.14], [-5.32, 5.97, 29.02], [-4.84, -0.0, 37.97], [-2.66, -0.25, 35.2], [-3.11, 5.4, 32.28], [-2.3, 7.17, 28.89], [-7.91, 2.23, 37.97], [-5.73, 1.98, 35.2], [-6.73, 0.25, 32.16], [-5.78, 2.12, 28.92], [-10.98, 4.46, 37.97], [-8.81, 4.21, 35.2], [-9.99, 2.38, 32.27], [-8.75, 3.93, 29.27], [-11.31, 0.74, 37.97], [-9.14, 0.49, 35.2], [-9.62, 6.05, 32.19], [-8.33, 7.72, 29.48]], "largest_force_eV_per_A": 0.059}, "notes_on_the_results": {"warnings": ["LiTaO₃'s bare levels, and so the dipole, are those of its partly filled plane, and may be far from a real surface's. So may the line-up, where the crystals hardly bond.", "The joined cell has rearranged, moving an atom of O in LiTaO₃ by 1.3 Å, and another search could end elsewhere.", "The crystals have begun to react or mix, and the values include that. These atoms have lost at least half of their shortest bonds to their own crystal, and are bonded to the other: 1 O of LiTaO₃ (from Ta to La).", "Alone, the slab of La has rearranged, moving an atom of La by 2.0 Å. Its bare levels are that slab's, and the work is measured against it."]}, "run_times": ["structure search with the learned potential PET-MAD and D3 (280 atoms): 1,056 s on 16 vCPUs (Intel Xeon).", "r²SCAN+rVV10 potentials and edges of a bulk crystal in our DFT code (10 atoms): 17 s on 16 vCPUs (Intel Xeon).", "HSE06 band edges of a bulk crystal in our DFT code (10 atoms): 10 s on 16 vCPUs (AMD EPYC).", "r²SCAN+rVV10 relaxation of a slab in our DFT code, 8 runs (240 to 280 atoms): 222 to 4,004 s each on 16 vCPUs (AMD EPYC, Intel Xeon).", "r²SCAN+rVV10 single point of a slab in our DFT code, 2 runs (280 atoms): 274 to 370 s each on 60 vCPUs (Intel Xeon).", "r²SCAN+rVV10 single point of a slab in our DFT code, 2 runs (240 atoms): 261 to 363 s each on 16 vCPUs (AMD EPYC).", "r²SCAN+rVV10 relaxation of a slab in our DFT code (40 atoms): 568 s on 16 vCPUs (AMD EPYC).", "r²SCAN+rVV10 single point of a slab in our DFT code (40 atoms): 119 s on 16 vCPUs (AMD EPYC)."]}